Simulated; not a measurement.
{"material": "I-43d Bi₄Ge₃O₁₂(100) on P2₁/m Zn₃Mo₂O₉(001)", "family": "junctions of semiconductors and insulators", "design": {"substrate": "Zn3Mo2O9", "film": "Bi4Ge3O12", "fit": 1}, "method": "One abrupt interface between two stoichiometric slabs in vacuum, at 0 K, with the film strained to the substrate. Indices are on the axes of each space group's standard setting. Each crystal was relaxed beforehand in r²SCAN+rVV10 in VASP. The learned potential PET-MAD ranked its faces and endings, and with D3 chose the arrangement, and but for magnetic metals and some other magnets set the film's thinning and inner displacements and each slab's far face, which DFT holds as they are. r²SCAN+rVV10 in our DFT code (PAW, 480 eV, dipole correction) relaxed up to 6 Å on each side of the interface, and the same atoms of each slab alone, for up to three pairs of endings. The values are those of the pair with the highest work of separation less the cost of its two cuts, which is the potential's less what the bare slabs gain in DFT. Band edges are those of the unstrained bulk crystals in HSE06, plus any spin–orbit shift, lined up by the atoms' potentials in each slab's middle, and followed to the interface along any field there. The spin–orbit shifts of Bi₄Ge₃O₁₂ are HSE06's own, on that build. They're how far the whole zone's edges move, against the mean potential, when the coupling is turned on. The spin–orbit shifts of Zn₃Mo₂O₉ are from r²SCAN in VASP.", "check_against_measurements": {"summary": "The valence offsets were compared with published measurements on 103 pairs, whatever face was measured, and the conduction offsets on 40, many of them derived from measured gaps. They were 0.91 and 0.93 eV off (root mean square). Half of the valence offsets were within 0.38 eV, but 19 missed by over 1 eV, and the worst by 3.9 eV. Sorted afterwards, those with a face that is said to be made neutral by a partly filled plane, or with a warning of a field, did no better than predicting no change, and those with a gap of over 6 eV were about 1.2 eV off. The work and the dipole are unchecked. About a fifth of the library was added after this comparison: most of its magnets, ordered alloys and semimetals, every crystal of over 24 atoms, and those with Pr, Nd or a noble gas.", "properties": {"valence offset": {"bar": "missed, with a mean error in a change of 0.92 eV, against a bar of 0.35 and 1.76 for predicting no change", "least_change_taken_as_resolved": "0.95 eV"}, "conduction offset": {"bar": "missed, with a mean error in a change of 0.70 eV, against a bar of 0.35 and 1.42 for predicting no change", "least_change_taken_as_resolved": "0.95 eV"}}}, "warnings": ["Only those faces of Zn₃Mo₂O₉ that have small cells were tried, so it may have one of lower energy.", "Only those faces of Bi₄Ge₃O₁₂ that have small cells were tried, so it may have one of lower energy.", "Nothing tests how far the two crystals would react in time, or whether this interface could be grown. Other faces, endings or oxygen contents can give very different values."], "caution": "Some of these results are doubtful; see the notes after them.", "substrate": {"formula": "Zn3Mo2O9", "space_group": "P2_1/m", "lattice_lengths_A": [7.721, 7.091, 8.348], "face": "(001)", "cells_in_the_ending": 1, "outer_planes_before_relaxing": "Zn₂O₂, O at 1.2 Å, Zn₂O₄ at 1.6 Å, Mo₂O at 2.1 Å", "on_the_relaxed_bare_face": "each element's outermost atom lies at a depth of 0.0 Å for O, 0.2 Å for Zn and 2.1 Å for Mo", "hse06_gap_eV": 4.4, "r2scan_rvv10_gap_without_spin_orbit_coupling_eV": 3.17, "spin_orbit_coupling_included": true, "bare_ionisation_energy_eV": 7.3, "bare_electron_affinity_eV": 2.9}, "film": {"formula": "Bi4Ge3O12", "space_group": "I-43d", "lattice_lengths_A": [10.468, 10.468, 10.468], "face": "(100)", "cells_in_the_ending": 1, "outer_planes_before_relaxing": "O, Ge at 1.3 Å, O₂ at 1.7 Å, Bi₂O₂ at 2.1 Å (the cut goes through a plane of GeO₄, and leaves it partly filled, with O)", "on_the_relaxed_bare_face": "each element's outermost atom lies at a depth of 0.0 Å for O, 1.2 Å for Ge and 1.3 Å for Bi", "note": "The lattice lengths are the unstrained crystal's, and the bare levels the strained film's.", "hse06_gap_eV": 4.44, "r2scan_rvv10_gap_without_spin_orbit_coupling_eV": 4.15, "spin_orbit_coupling_included": true, "bare_ionisation_energy_eV": 7.98, "bare_electron_affinity_eV": 3.54}, "fit": "1 cell of Bi₄Ge₃O₁₂(100) on 2 of Zn₃Mo₂O₉(001), with [010] along [1-10], in 109.5 Å² and 301 atoms; the film is strained by +4.3% and −4.2% in the plane and +0.2% along its normal", "values": {"valence_offset_eV": 0.03, "conduction_offset_eV": 0.07, "work_of_separation_J_per_m2": 0.75, "shortest_distance_across_A": 1.81, "interface_dipole_eV": 0.71, "alignment": "between types I and II, as the two valence edges are nearly level"}, "standard_errors": {"valence_offset_eV": 0.27, "conduction_offset_eV": 0.27, "interface_dipole_eV": 0.59, "shortest_distance_across_A": 0.05}, "definitions": {"valence_offset_eV": "The film's valence edge less the substrate's.", "conduction_offset_eV": "The film's conduction edge less the substrate's.", "work_of_separation_J_per_m2": "The energy to part the interface into two relaxed slabs, with the film still strained.", "shortest_distance_across_A": "The shortest distance between an atom of the substrate and one of the film.", "interface_dipole_eV": "How far joining raises the film's levels against the substrate's, from where a common vacuum level puts them.", "standard_errors": "Rough allowances for tied endings, a field in a slab, charge in r²SCAN's bands or a semimetal's gap on the k-mesh. They aren't statistical, and leave out the method's own error."}, "search": ["the learned potential PET-MAD, with D3's dispersion, relaxed 48 placings of 3 pairs of endings, and has a work of separation of 0.75 J/m² for this one", "Zn₃Mo₂O₉ ends, before relaxing and in one cell of its face, in Zn₂O₂, O at 1.2 Å, Zn₂O₄ at 1.6 Å, Mo₂O at 2.1 Å", "Bi₄Ge₃O₁₂ ends, before relaxing and in one cell of its face, in O, Ge at 1.3 Å, O₂ at 1.7 Å, Bi₂O₂ at 2.1 Å (the cut goes through a plane of GeO₄, and leaves it partly filled, with O)"], "other_endings": ["in the same DFT with Zn₃Mo₂O₉ ending in O, Zn₂O₄ at 0.4 Å, Mo₂O at 0.9 Å, O₂ at 2.4 Å, which ranks 0.01 J/m² behind: valence offset −0.51 eV, conduction offset −0.47 eV, dipole −0.47 eV and work of separation 0.74 J/m², with a bare ionisation energy of 7.94 eV for Zn₃Mo₂O₉ and O–Zn nearest across (its joined cell's furthest atom, of O, moved 1.21 Å; less sure, for a rearranged joined cell, a rearranged bare slab and a slab that may have changed form)", "in the same DFT with Zn₃Mo₂O₉ ending in O₂, Mo₂O at 1.9 Å, Zn₂O₄ at 2.4 Å, O at 2.8 Å (the cut goes through a plane of O₃, and leaves it partly filled, with O₂), which ranks 0.09 J/m² behind: valence offset +0.37 eV, conduction offset +0.40 eV, dipole −0.58 eV and work of separation 0.63 J/m², with a bare ionisation energy of 8.92 eV for Zn₃Mo₂O₉ and O–Zn nearest across (its joined cell's furthest atom, of Ge, moved 1.51 Å; less sure, for a rearranged joined cell, a rearranged bare slab and a slab that may have changed form)", "another pair of endings ties with the first, in this ranking or in the potential's alone, so its values could have come first"], "bonding": "shortest distance across 1.81 Å (Ge–O, the film's atom first); contacts within 1.17 times their covalent radii and 0.7 Å of both atoms' shortest: Ge–O 0.9 per nm² at 1.81 Å, O–Zn 2.7 per nm² at 1.91–2.08 Å, O–Mo 0.9 per nm² at 2.17 Å, Bi–O 0.9 per nm² at 2.26 Å", "structure": {"cell_A": [[7.091, 7.721, 0.0], [-7.091, 7.721, 0.0], [0.0, 0.0, 56.0]], "symbols": "O O O Zn O O Zn O Mo Mo O O O O Mo Mo O Zn O O Zn O O O O Zn Zn O O O O Zn O O Zn O Mo Mo O O O O Mo Mo O Zn O O Zn O O O O Zn Zn O O O O Zn O O Zn O Mo Mo O O O O Mo Mo O Zn O O Zn O O O O Zn Zn O O O O Zn O O Zn O Mo Mo O O O O Mo Mo O Zn O O Zn O O O O Zn Zn O O O O Zn O O Zn O Mo Mo O O O O Mo Mo O Zn O O Zn O O O O Zn Zn O O O O Zn O O Zn O Mo Mo O O O O Mo Mo O Zn O O Zn O O O O Zn Zn O O Ge O O O O Bi Bi Ge O O O Bi Bi O O O O Ge Ge O O O O Bi Bi Ge O O O O Bi Bi O O O O Ge Ge O O O O Bi Bi Ge O O O O Bi Bi O O O O Ge Ge O O O O Bi Bi Ge O O O O Bi Bi O O O O Ge Ge O O O O Bi Bi Ge O O O O Bi Bi O O O O Ge Ge O O O O Bi Bi Ge O O O O Bi Bi O O O O Ge Ge O O O O Bi Bi Ge O O O Bi Bi O O O O Ge O", "substrate_atoms": 168, "positions_from_the_learned_potential_A": [[-1.77, 7.92, 7.2], [0.25, 2.4, 7.55], [-3.8, 10.12, 7.55], [-1.77, 9.77, 7.73], [-0.25, 13.25, 7.55], [3.79, 5.53, 7.55], [1.77, 5.8, 7.89], [1.77, 7.71, 7.78], [5.32, 6.35, 8.0], [-5.32, 9.43, 8.19], [-1.78, 9.99, 9.62], [1.78, 5.02, 9.65], [5.32, 6.63, 9.74], [-5.31, 9.54, 9.95], [-1.77, 10.22, 11.35], [1.77, 5.43, 11.36], [-1.77, 11.94, 11.65], [5.32, 6.16, 11.63], [0.34, 6.39, 11.78], [3.2, 6.39, 11.78], [1.77, 1.99, 11.9], [-0.33, 9.44, 12.04], [-3.21, 9.45, 12.05], [1.77, 3.92, 12.26], [5.32, 7.02, 13.4], [-3.55, 7.79, 13.44], [-0.0, 0.07, 13.44], [-5.32, 8.55, 13.49], [-1.77, 11.66, 14.62], [0.34, 6.18, 14.92], [3.2, 6.18, 14.92], [5.32, 5.86, 14.96], [-0.34, 9.19, 15.09], [-3.21, 9.19, 15.09], [-5.32, 9.49, 15.2], [1.77, 3.69, 15.37], [-1.77, 10.15, 15.53], [1.77, 5.43, 15.67], [5.32, 6.0, 16.9], [-5.32, 8.89, 17.06], [-1.77, 10.52, 17.25], [1.77, 5.68, 17.4], [5.32, 6.25, 18.64], [-5.32, 9.25, 18.77], [-1.77, 7.99, 18.93], [-1.77, 9.92, 19.1], [0.34, 2.49, 19.21], [-3.89, 10.21, 19.21], [1.77, 5.82, 19.34], [-0.34, 13.22, 19.38], [3.89, 5.5, 19.38], [-5.32, 7.74, 19.68], [-1.77, 10.85, 20.81], [3.55, 3.89, 20.86], [-0.0, 3.89, 20.86], [1.77, 4.66, 20.91], [-1.77, 7.77, 22.04], [0.34, 2.29, 22.34], [-3.89, 10.01, 22.34], [-1.77, 9.69, 22.38], [-0.34, 13.02, 22.51], [3.89, 5.3, 22.51], [1.77, 5.59, 22.62], [1.77, 7.52, 22.79], [5.32, 6.25, 22.95], [-5.32, 9.26, 23.08], [-1.76, 10.02, 24.32], [1.89, 5.01, 24.49], [5.14, 6.66, 24.64], [-5.3, 9.54, 24.81], [-1.78, 10.19, 26.06], [1.84, 5.42, 26.19], [-1.79, 11.88, 26.52], [5.39, 6.1, 26.51], [0.42, 6.37, 26.56], [3.3, 6.34, 26.74], [1.83, 2.08, 26.75], [-0.35, 9.45, 26.8], [-3.21, 9.41, 26.78], [1.75, 3.95, 27.15], [5.62, 7.08, 28.31], [-3.45, 7.85, 28.23], [-6.76, 7.59, 27.71], [-5.27, 8.7, 28.36], [5.32, 7.92, 7.2], [0.25, 10.12, 7.55], [3.29, 10.12, 7.55], [-1.77, 2.04, 7.73], [-0.25, 5.53, 7.55], [-3.3, 5.53, 7.55], [-5.32, 5.8, 7.89], [-5.32, 7.71, 7.78], [-1.77, 6.35, 8.0], [1.77, 9.43, 8.19], [-1.78, 2.27, 9.62], [1.78, 12.75, 9.65], [-1.78, 6.63, 9.74], [1.78, 9.54, 9.95], [-1.77, 2.5, 11.35], [1.77, 13.15, 11.36], [-1.77, 4.22, 11.65], [-1.77, 6.16, 11.63], [0.34, 14.11, 11.78], [-3.89, 6.39, 11.78], [1.77, 9.71, 11.9], [-0.33, 1.72, 12.04], [3.88, 9.45, 12.05], [1.77, 11.64, 12.26], [-1.77, 7.02, 13.4], [3.55, 7.79, 13.44], [-0.0, 7.79, 13.44], [1.77, 8.55, 13.49], [-1.77, 3.94, 14.62], [0.34, 13.9, 14.92], [-3.89, 6.18, 14.92], [-1.77, 5.86, 14.96], [-0.34, 1.47, 15.09], [3.89, 9.19, 15.09], [1.77, 9.49, 15.2], [1.77, 11.42, 15.37], [-1.77, 2.43, 15.53], [1.77, 13.15, 15.67], [-1.77, 6.0, 16.9], [1.77, 8.89, 17.06], [-1.77, 2.8, 17.25], [1.77, 13.4, 17.4], [-1.77, 6.25, 18.64], [1.77, 9.25, 18.77], [5.32, 7.99, 18.93], [-1.77, 2.19, 19.1], [0.34, 10.21, 19.21], [3.21, 10.21, 19.21], [-5.32, 5.82, 19.34], [-0.34, 5.5, 19.38], [-3.2, 5.5, 19.38], [1.77, 7.74, 19.68], [-1.77, 3.13, 20.81], [-3.55, 3.89, 20.86], [-0.0, 11.62, 20.86], [1.77, 12.38, 20.91], [5.32, 7.77, 22.04], [0.34, 10.01, 22.34], [3.2, 10.01, 22.34], [-1.77, 1.97, 22.38], [-0.34, 5.3, 22.51], [-3.21, 5.3, 22.51], [1.77, 13.32, 22.62], [-5.32, 7.52, 22.79], [-1.77, 6.25, 22.95], [1.77, 9.26, 23.08], [-1.83, 2.15, 24.33], [1.91, 12.62, 24.45], [-1.73, 6.61, 24.66], [1.78, 9.43, 24.82], [-1.77, 2.34, 26.07], [1.79, 13.07, 26.15], [-1.77, 4.06, 26.45], [-1.82, 6.0, 26.53], [0.27, 14.1, 26.01], [-3.88, 6.36, 26.5], [1.88, 9.55, 26.71], [-0.27, 1.62, 26.71], [3.96, 9.24, 26.88], [1.92, 11.46, 26.92], [-1.76, 7.04, 28.11], [3.24, 7.43, 28.38], [-0.14, 7.88, 28.22], [1.64, 8.52, 28.33], [-1.89, 2.26, 48.8], [4.79, 9.96, 47.23], [-1.09, 5.1, 46.16], [-1.73, 8.21, 46.54], [0.71, 11.14, 45.29], [3.21, 10.09, 46.52], [2.31, 12.33, 45.94], [1.43, 8.64, 45.99], [-1.45, 6.76, 45.62], [-1.16, 2.12, 45.89], [2.82, 7.04, 45.87], [1.15, 13.89, 44.96], [0.15, 3.65, 45.22], [-2.94, 9.92, 45.43], [3.2, 4.21, 45.33], [-4.92, 9.1, 45.32], [-2.94, 6.52, 44.73], [0.05, 7.22, 44.76], [-5.51, 7.76, 44.34], [3.23, 5.84, 44.66], [3.12, 11.83, 44.07], [2.03, 8.98, 43.99], [0.12, 0.45, 43.49], [4.82, 6.27, 44.01], [-0.53, 12.38, 43.65], [5.18, 8.58, 43.59], [2.33, 10.52, 43.21], [-4.47, 7.69, 42.93], [2.15, 5.82, 43.24], [-0.77, 3.05, 43.32], [-1.96, 10.5, 43.35], [0.62, 7.32, 42.65], [-3.02, 6.1, 42.63], [-0.61, 5.56, 42.51], [-1.77, 7.87, 42.43], [0.93, 11.11, 42.31], [3.64, 10.01, 42.16], [-2.14, 9.48, 41.88], [-0.4, 3.96, 41.85], [-0.92, 12.96, 41.44], [5.48, 8.2, 41.44], [1.13, 3.54, 41.12], [-3.67, 9.89, 41.14], [2.9, 4.78, 40.96], [-5.44, 8.65, 40.97], [5.82, 6.72, 40.56], [-1.0, 9.63, 40.54], [-1.53, 3.8, 40.53], [-4.05, 6.96, 40.52], [1.52, 6.46, 40.52], [0.48, 11.16, 40.09], [4.07, 9.99, 40.09], [2.83, 11.85, 39.96], [1.72, 9.3, 39.97], [4.38, 6.35, 39.63], [0.17, 14.81, 39.63], [1.42, 7.7, 39.27], [-3.95, 5.73, 39.26], [2.71, 4.29, 38.83], [-5.26, 9.12, 38.83], [-0.12, 7.44, 38.5], [-2.41, 5.99, 38.49], [-0.64, 4.79, 38.32], [-1.89, 8.64, 38.33], [2.28, 2.85, 37.94], [2.5, 7.57, 37.9], [-5.03, 5.86, 37.89], [-0.58, 10.37, 37.91], [-1.95, 3.06, 37.92], [-6.57, 7.32, 37.48], [4.03, 6.11, 37.48], [-0.66, 13.17, 37.37], [5.22, 7.98, 37.38], [0.88, 3.32, 36.98], [-3.42, 10.1, 36.99], [4.97, 9.57, 36.64], [-0.41, 11.58, 36.63], [-0.92, 5.24, 36.19], [-1.61, 8.2, 36.19], [1.13, 11.26, 35.88], [3.42, 9.89, 35.89], [-4.19, 4.78, 35.72], [1.66, 8.65, 35.72], [-1.27, 6.72, 35.32], [-1.0, 1.91, 35.3], [-1.53, 11.52, 35.28], [3.04, 6.96, 35.27], [-5.57, 6.46, 35.27], [0.48, 3.44, 34.85], [-3.02, 9.99, 34.85], [2.83, 4.13, 34.72], [-5.37, 9.3, 34.73], [-2.7, 6.27, 34.43], [0.18, 7.1, 34.4], [-5.69, 7.7, 34.03], [3.08, 5.74, 34.05], [2.51, 12.04, 33.56], [1.93, 9.07, 33.59], [-0.19, 15.13, 33.38], [4.51, 5.86, 33.06], [-0.61, 12.48, 33.02], [5.26, 8.78, 33.16], [2.27, 10.51, 32.57], [-4.61, 7.62, 32.66], [1.97, 5.79, 32.69], [-0.31, 2.58, 32.64], [-2.07, 10.77, 32.57], [0.47, 7.37, 32.29], [-3.09, 6.02, 32.28], [-0.7, 5.44, 32.1], [-1.85, 7.97, 32.4], [0.58, 10.95, 31.98], [4.06, 10.56, 32.09], [-2.0, 9.41, 31.41], [-0.25, 3.89, 31.39], [-1.3, 12.8, 30.84], [5.4, 8.32, 30.91], [1.37, 3.72, 30.76], [-3.4, 9.82, 30.43], [3.42, 4.66, 31.16], [-5.38, 8.96, 30.62], [5.65, 6.7, 30.08], [-0.73, 9.08, 30.24], [-1.27, 3.6, 30.01], [-4.01, 7.14, 30.09], [0.78, 10.58, 29.81], [4.21, 9.99, 30.01], [2.41, 12.18, 30.43], [2.17, 9.43, 30.93], [3.74, 6.45, 29.94], [0.43, 14.61, 30.44], [-5.29, 5.94, 29.78], [1.18, 13.53, 28.18]], "relaxed_positions_A": [[-1.77, 7.92, 7.2], [0.25, 2.4, 7.55], [-3.8, 10.12, 7.55], [-1.77, 9.77, 7.73], [-0.25, 13.25, 7.55], [3.79, 5.53, 7.55], [1.77, 5.8, 7.89], [1.77, 7.71, 7.78], [5.32, 6.35, 8.0], [-5.32, 9.43, 8.19], [-1.78, 9.99, 9.62], [1.78, 5.02, 9.65], [5.32, 6.63, 9.74], [-5.31, 9.54, 9.95], [-1.77, 10.22, 11.35], [1.77, 5.43, 11.36], [-1.77, 11.94, 11.65], [5.32, 6.16, 11.63], [0.34, 6.39, 11.78], [3.2, 6.39, 11.78], [1.77, 1.99, 11.9], [-0.33, 9.44, 12.04], [-3.21, 9.45, 12.05], [1.77, 3.92, 12.26], [5.32, 7.02, 13.4], [-3.55, 7.79, 13.44], [0.0, 0.07, 13.44], [-5.32, 8.55, 13.49], [-1.77, 11.66, 14.62], [0.34, 6.18, 14.92], [3.2, 6.18, 14.92], [5.32, 5.86, 14.96], [-0.34, 9.19, 15.09], [-3.21, 9.19, 15.09], [-5.32, 9.49, 15.2], [1.77, 3.69, 15.37], [-1.77, 10.15, 15.53], [1.77, 5.43, 15.67], [5.32, 6.0, 16.9], [-5.32, 8.89, 17.06], [-1.77, 10.52, 17.25], [1.77, 5.68, 17.4], [5.32, 6.25, 18.64], [-5.32, 9.25, 18.77], [-1.77, 7.99, 18.93], [-1.77, 9.92, 19.1], [0.34, 2.49, 19.21], [-3.89, 10.21, 19.21], [1.77, 5.82, 19.34], [-0.34, 13.22, 19.38], [3.89, 5.5, 19.38], [-5.32, 7.74, 19.68], [-1.77, 10.85, 20.81], [3.55, 3.89, 20.86], [0.0, 3.89, 20.86], [1.77, 4.66, 20.91], [-1.77, 7.77, 22.04], [0.34, 2.29, 22.34], [-3.89, 10.01, 22.34], [-1.77, 9.69, 22.38], [-0.34, 13.02, 22.51], [3.89, 5.3, 22.51], [1.77, 5.59, 22.62], [1.77, 7.52, 22.79], [5.32, 6.25, 22.95], [-5.32, 9.26, 23.08], [-1.77, 10.01, 24.32], [1.89, 5.02, 24.49], [5.13, 6.66, 24.64], [-5.3, 9.56, 24.81], [-1.79, 10.2, 26.06], [1.84, 5.42, 26.2], [-1.83, 11.89, 26.51], [5.38, 6.11, 26.52], [0.42, 6.39, 26.56], [3.29, 6.35, 26.76], [1.82, 2.08, 26.74], [-0.36, 9.46, 26.8], [-3.21, 9.4, 26.78], [1.75, 3.95, 27.15], [5.62, 7.08, 28.32], [-3.46, 7.82, 28.2], [-6.76, 7.59, 27.71], [-5.28, 8.7, 28.36], [5.32, 7.92, 7.2], [0.25, 10.12, 7.55], [3.29, 10.12, 7.55], [-1.77, 2.04, 7.73], [-0.25, 5.53, 7.55], [-3.3, 5.53, 7.55], [-5.32, 5.8, 7.89], [-5.32, 7.71, 7.78], [-1.77, 6.35, 8.0], [1.77, 9.43, 8.19], [-1.78, 2.27, 9.62], [1.78, 12.75, 9.65], [-1.78, 6.63, 9.74], [1.78, 9.54, 9.95], [-1.77, 2.5, 11.35], [1.77, 13.15, 11.36], [-1.77, 4.22, 11.65], [-1.77, 6.16, 11.63], [0.34, 14.11, 11.78], [-3.89, 6.39, 11.78], [1.77, 9.71, 11.9], [-0.33, 1.72, 12.04], [3.88, 9.45, 12.05], [1.77, 11.64, 12.26], [-1.77, 7.02, 13.4], [3.55, 7.79, 13.44], [0.0, 7.79, 13.44], [1.77, 8.55, 13.49], [-1.77, 3.94, 14.62], [0.34, 13.9, 14.92], [-3.89, 6.18, 14.92], [-1.77, 5.86, 14.96], [-0.34, 1.47, 15.09], [3.89, 9.19, 15.09], [1.77, 9.49, 15.2], [1.77, 11.42, 15.37], [-1.77, 2.43, 15.53], [1.77, 13.15, 15.67], [-1.77, 6.0, 16.9], [1.77, 8.89, 17.06], [-1.77, 2.8, 17.25], [1.77, 13.4, 17.4], [-1.77, 6.25, 18.64], [1.77, 9.25, 18.77], [5.32, 7.99, 18.93], [-1.77, 2.19, 19.1], [0.34, 10.21, 19.21], [3.21, 10.21, 19.21], [-5.32, 5.82, 19.34], [-0.34, 5.5, 19.38], [-3.2, 5.5, 19.38], [1.77, 7.74, 19.68], [-1.77, 3.13, 20.81], [-3.55, 3.89, 20.86], [0.0, 11.62, 20.86], [1.77, 12.38, 20.91], [5.32, 7.77, 22.04], [0.34, 10.01, 22.34], [3.2, 10.01, 22.34], [-1.77, 1.97, 22.38], [-0.34, 5.3, 22.51], [-3.21, 5.3, 22.51], [1.77, 13.32, 22.62], [-5.32, 7.52, 22.79], [-1.77, 6.25, 22.95], [1.77, 9.26, 23.08], [-1.84, 2.13, 24.33], [1.92, 12.65, 24.45], [-1.74, 6.6, 24.66], [1.78, 9.45, 24.82], [-1.78, 2.33, 26.07], [1.78, 13.07, 26.16], [-1.78, 4.05, 26.44], [-1.82, 6.0, 26.53], [0.27, 14.1, 26.03], [-3.89, 6.37, 26.52], [1.87, 9.55, 26.71], [-0.28, 1.61, 26.7], [3.96, 9.23, 26.88], [1.92, 11.46, 26.91], [-1.76, 7.02, 28.12], [3.22, 7.44, 28.39], [-0.15, 7.88, 28.19], [1.63, 8.53, 28.34], [-1.88, 2.27, 48.79], [4.79, 9.97, 47.22], [-1.08, 5.11, 46.15], [-1.72, 8.22, 46.53], [0.72, 11.15, 45.28], [3.21, 10.1, 46.51], [2.32, 12.34, 45.94], [1.44, 8.64, 45.98], [-1.45, 6.76, 45.62], [-1.15, 2.13, 45.88], [2.82, 7.04, 45.86], [1.15, 13.9, 44.95], [0.15, 3.66, 45.21], [-2.93, 9.92, 45.42], [3.21, 4.22, 45.32], [-4.92, 9.1, 45.31], [-2.93, 6.53, 44.72], [0.06, 7.23, 44.75], [-5.51, 7.76, 44.34], [3.23, 5.84, 44.66], [3.12, 11.83, 44.06], [2.04, 8.98, 43.98], [0.13, 0.46, 43.48], [4.83, 6.28, 44.0], [-0.52, 12.39, 43.64], [5.19, 8.58, 43.58], [2.34, 10.53, 43.2], [-4.47, 7.7, 42.92], [2.15, 5.82, 43.23], [-0.77, 3.06, 43.31], [-1.95, 10.51, 43.34], [0.63, 7.33, 42.64], [-3.02, 6.1, 42.62], [-0.6, 5.57, 42.5], [-1.77, 7.87, 42.42], [0.94, 11.12, 42.3], [3.64, 10.02, 42.15], [-2.14, 9.49, 41.87], [-0.39, 3.96, 41.84], [-0.92, 12.97, 41.43], [5.49, 8.21, 41.43], [1.14, 3.54, 41.12], [-3.66, 9.89, 41.13], [2.91, 4.78, 40.95], [-5.43, 8.65, 40.96], [5.83, 6.73, 40.56], [-1.0, 9.63, 40.54], [-1.53, 3.8, 40.52], [-4.05, 6.96, 40.51], [1.52, 6.47, 40.51], [0.49, 11.17, 40.08], [4.08, 9.99, 40.08], [2.84, 11.86, 39.95], [1.72, 9.3, 39.96], [4.39, 6.35, 39.62], [0.17, 14.82, 39.62], [1.42, 7.71, 39.26], [-3.95, 5.73, 39.25], [2.72, 4.3, 38.82], [-5.26, 9.13, 38.82], [-0.12, 7.44, 38.49], [-2.41, 6.0, 38.48], [-0.63, 4.8, 38.31], [-1.89, 8.65, 38.32], [2.28, 2.85, 37.93], [2.5, 7.58, 37.89], [-5.02, 5.87, 37.88], [-0.58, 10.38, 37.9], [-1.94, 3.06, 37.91], [-6.57, 7.32, 37.47], [4.04, 6.11, 37.47], [-0.66, 13.17, 37.36], [5.22, 7.98, 37.37], [0.89, 3.32, 36.98], [-3.41, 10.11, 36.98], [4.98, 9.57, 36.64], [-0.41, 11.58, 36.62], [-0.92, 5.24, 36.18], [-1.6, 8.21, 36.18], [1.14, 11.26, 35.87], [3.43, 9.89, 35.88], [-4.18, 4.78, 35.71], [1.66, 8.65, 35.71], [-1.26, 6.73, 35.31], [-1.0, 1.91, 35.29], [-1.53, 11.52, 35.28], [3.04, 6.96, 35.26], [-5.57, 6.47, 35.27], [0.49, 3.45, 34.84], [-3.01, 9.99, 34.84], [2.84, 4.14, 34.71], [-5.37, 9.3, 34.72], [-2.7, 6.28, 34.42], [0.18, 7.11, 34.39], [-5.69, 7.7, 34.02], [3.09, 5.74, 34.04], [2.52, 12.05, 33.55], [1.93, 9.08, 33.59], [-0.19, 15.14, 33.38], [4.52, 5.86, 33.05], [-0.61, 12.49, 33.0], [5.26, 8.77, 33.16], [2.28, 10.52, 32.56], [-4.6, 7.62, 32.66], [1.98, 5.8, 32.68], [-0.31, 2.57, 32.64], [-2.06, 10.77, 32.57], [0.47, 7.36, 32.28], [-3.09, 6.02, 32.28], [-0.69, 5.42, 32.15], [-1.84, 7.97, 32.4], [0.59, 10.95, 31.97], [4.07, 10.57, 32.09], [-2.0, 9.41, 31.4], [-0.25, 3.89, 31.4], [-1.3, 12.79, 30.83], [5.41, 8.33, 30.91], [1.37, 3.74, 30.77], [-3.41, 9.82, 30.45], [3.41, 4.67, 31.15], [-5.38, 8.95, 30.61], [5.66, 6.71, 30.09], [-0.74, 9.09, 30.22], [-1.26, 3.61, 30.02], [-4.03, 7.14, 30.08], [0.79, 10.56, 29.8], [4.22, 10.0, 30.01], [2.44, 12.17, 30.43], [2.17, 9.42, 30.94], [3.74, 6.47, 29.95], [0.43, 14.59, 30.46], [-5.28, 5.93, 29.78], [1.18, 13.52, 28.19]], "largest_force_eV_per_A": 0.053}, "notes_on_the_results": {"warnings": ["Bi₄Ge₃O₁₂'s bare levels, and so the dipole, are those of its partly filled plane, and may be far from a real surface's. So may the line-up, where the crystals hardly bond.", "The joined cell has rearranged, moving an atom of Ge in Bi₄Ge₃O₁₂ by 1.7 Å, and another search could end elsewhere.", "Alone, the slab of Bi₄Ge₃O₁₂ has rearranged, moving an atom of O by 1.3 Å. Its bare levels are that slab's, and the work is measured against it.", "In the joined cell, through much of the slab of Bi₄Ge₃O₁₂, some distances between neighbours have changed by about 0.7 Å beyond any strain, so it may no longer have the structure that is named.", "The comparison with measurements had no search of the whole zone, and took every spin–orbit shift from r²SCAN, so it doesn't test how the edges of Bi₄Ge₃O₁₂ are found here."]}, "run_times": ["structure search with the learned potential PET-MAD and D3 (301 atoms): 2,371 s on 16 vCPUs (AMD EPYC).", "r²SCAN+rVV10 potentials and edges of a bulk crystal in our DFT code, 2 runs (28 to 38 atoms): 9 to 28 s each on 16 vCPUs (AMD EPYC).", "HSE06 band edges of a bulk crystal in our DFT code, 2 runs (28 to 38 atoms): 12 to 45 s each on 60 vCPUs (AMD EPYC).", "r²SCAN+rVV10 relaxation of a slab in our DFT code, 7 runs (133 to 301 atoms): 101 to 2,150 s each on 16 vCPUs (AMD EPYC).", "r²SCAN+rVV10 single point of a slab in our DFT code, 7 runs (133 to 301 atoms): 54 to 419 s each on 16 vCPUs (AMD EPYC, Intel Xeon).", "HSE06 band edges of Zn₃Mo₂O₉, at listed points and over the zone, in our DFT code (28 atoms): 29 s on 16 vCPUs (AMD EPYC).", "HSE06 band edges of Bi₄Ge₃O₁₂, at listed points and over the zone, in our DFT code (38 atoms): 43 s on 16 vCPUs (AMD EPYC).", "HSE06 band edges of Bi₄Ge₃O₁₂ over the zone, without and with spin–orbit coupling, each started from r²SCAN, in our DFT code (38 atoms): 4,048 s on 16 vCPUs (Intel Xeon)."]}